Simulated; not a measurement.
{"formula": "FrCdCl3", "space_group": "Pm-3m", "property": "band gap", "method": {"name": "HSE06, without phonons or spin–orbit coupling, but for the values that name the coupling", "program": "dft", "known_error": "In our tests on 31 oxides and halides of Zn, Cd, Ga, In, Ge, Sn or Sb, HSE06's gap was nearly always narrower than the measured one, by 0.55 eV on average."}, "notes": ["The change that spin–orbit coupling makes to the gap is from HSE06 made self-consistent with it.", "The remaining notes are on the crystal's structure and ground state.", "Nearly all the compounds of Fr from which the hull is built are copies of like elements' compounds, so a missing competing phase is likelier than usual."], "structure": {"cell": {"a": 5.243}, "sites": [["Fr", "1a", 0, 0, 0], ["Cd", "1b", 0.5, 0.5, 0.5], ["Cl", "3c", 0, 0.5, 0.5]], "relaxed_in": "r²SCAN+rVV10", "starting_structure": "a guess, made by putting other elements into another crystal's structure, with its cell estimated from like compounds, by learned potentials and a fit to DFT's volumes"}, "values": {"band_gap_eV": 3.15, "gap_type": "indirect", "valence_top_at": "R", "conduction_bottom_at": "Γ", "least_direct_gap_eV": 3.66, "least_direct_gap_at": "Γ", "band_gap_with_spin_orbit_eV": 3.14, "least_direct_gap_with_spin_orbit_eV": 3.48}, "ground_state": {"method": "r²SCAN+rVV10", "program": "dft", "energy_above_hull_meV_per_atom": 0, "band_gap_eV": 2.47, "band_gap_with_spin_orbit_eV": 2.46, "magnetic_order": "none"}, "run_times": {"this_property": ["HSE06 single point with band energies (5 atoms, 54 k-points, bands at 1 k-point): 11 s on 16 vCPUs (Intel Xeon).", "HSE06 single point (5 atoms, 32 k-points): 5 s on 16 vCPUs (Intel Xeon).", "HSE06+SOC single point (5 atoms, 32 k-points): 2.1 min on 16 vCPUs (Intel Xeon).", "Together these used 38 vCPU-minutes."]}}